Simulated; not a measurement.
{"series": "Selective deposition: AlHMe₂ [hydridodimethylaluminium] on a layer of BuSH [butanethiol] on each surface", "what_changes": "the surface", "about": "These values are gathered from the members' own records, and the series may have further members that aren't given here. A pair of members is compared in the methods that have both. The methods disagree on it if two put it in opposite orders, each by more than any stated margin, and it's otherwise too close to tell if one is within that margin. Signs are counted likewise. A percentage is null where the mean size is within the margin. Agreement between methods doesn't show that they're right.", "quantities": [{"quantity": "the whole precursor's adsorption energy on the full layer, in eV", "methods_and_checks": ["Plane-wave PAW DFT on slabs in the DFT code. Learned potentials proposed the structures, r²SCAN+rVV10 converged them, and any other method is a single point on those. Energies have no zero-point terms. Each member has the fastest of its searched reactions, by transition-state theory at 250 °C and 10 Pa, so the sort can change along the series. A product can fall back until its by-product leaves, or until a further step uses it up, which is assumed to take a second. An H atom that splits off an arriving molecule on a metal is assumed not to return. The layer is one packing in a small periodic cell, on an ideal slab, and a missing molecule repeats in every cell. A real layer has a range of gaps, and boundaries and dirt, and can spread aside to make room. A co-reactant can also change it, as by hydrolysing a silane's remaining ligands. So these numbers don't say whether a real film grows. No barrier in a layer has been checked against a measurement. Forty cases on layers were searched again, from another seed and with twice the effort. In r²SCAN+rVV10, 76 bound states moved by 0.06 eV on average (5% of the binding), and three were lower by 0.2 to 0.9 eV. 126 reactions' tops moved by 0.15 eV (13% of their mean distance from the gas's level): 12 were lower by 0.2 to 1.3 eV, and 14 higher by 0.2 to 1.0. So the fastest rate at 250 °C moved over a hundredfold on 17 of 75 faces. Both searches share their potentials and their rules for sites, and can miss the same path. These are calculated steps on ideal slabs, and no forecast of whether or where a film grows, even where the methods agree. A rule that we built on such steps called 22 of 50 published cases of selective deposition rightly (44%), where always saying “no selectivity” gets 25."], "members": [{"member": "bare Cu(111)", "r²SCAN+rVV10": -0.32, "rev-vdW-DF2": -0.3, "optB88-vdW": -0.43}, {"member": "bare TiN(100)", "r²SCAN+rVV10": -0.37, "rev-vdW-DF2": -0.32, "optB88-vdW": -0.44}], "agreement": {"margin": 0.1, "all methods": {"on_each_member's_sign": {"agree": 2, "disagree": 0}, "on_each_pair's_order": {"agree": 0, "disagree": 0, "too_close_to_tell": 1}}, "rev-vdW-DF2 against r²SCAN+rVV10": {"on_each_member's_sign": {"agree": 2, "disagree": 0}, "on_each_pair's_order": {"agree": 0, "disagree": 0, "too_close_to_tell": 1}, "mean_difference": 0.035, "mean_absolute_difference_as_percent_of_the_mean_size": 10.1, "mean_absolute_difference_in_changes_between_members_as_percent_of_their_mean_size": null}, "optB88-vdW against r²SCAN+rVV10": {"on_each_member's_sign": {"agree": 2, "disagree": 0}, "on_each_pair's_order": {"agree": 0, "disagree": 0, "too_close_to_tell": 1}, "mean_difference": -0.09, "mean_absolute_difference_as_percent_of_the_mean_size": 26.1, "mean_absolute_difference_in_changes_between_members_as_percent_of_their_mean_size": null}}}, {"quantity": "the energy of the fastest reaction's top on the full layer, from the reactants, in eV"}, {"quantity": "the whole precursor's adsorption energy on the layer with one molecule missing, in eV", "methods_and_checks": ["Plane-wave PAW DFT on slabs in the DFT code. Learned potentials proposed the structures, r²SCAN+rVV10 converged them, and any other method is a single point on those. Energies have no zero-point terms. Each member has the fastest of its searched reactions, by transition-state theory at 250 °C and 10 Pa, so the sort can change along the series. A product can fall back until its by-product leaves, or until a further step uses it up, which is assumed to take a second. An H atom that splits off an arriving molecule on a metal is assumed not to return. The layer is one packing in a small periodic cell, on an ideal slab, and a missing molecule repeats in every cell. A real layer has a range of gaps, and boundaries and dirt, and can spread aside to make room. A co-reactant can also change it, as by hydrolysing a silane's remaining ligands. So these numbers don't say whether a real film grows. No barrier in a layer has been checked against a measurement. Forty cases on layers were searched again, from another seed and with twice the effort. In r²SCAN+rVV10, 76 bound states moved by 0.06 eV on average (5% of the binding), and three were lower by 0.2 to 0.9 eV. 126 reactions' tops moved by 0.15 eV (13% of their mean distance from the gas's level): 12 were lower by 0.2 to 1.3 eV, and 14 higher by 0.2 to 1.0. So the fastest rate at 250 °C moved over a hundredfold on 17 of 75 faces. Both searches share their potentials and their rules for sites, and can miss the same path. These are calculated steps on ideal slabs, and no forecast of whether or where a film grows, even where the methods agree. A rule that we built on such steps called 22 of 50 published cases of selective deposition rightly (44%), where always saying “no selectivity” gets 25."], "members": [{"member": "bare Cu(111)", "r²SCAN+rVV10": -1.62, "rev-vdW-DF2": -1.29, "optB88-vdW": -1.4}, {"member": "bare TiN(100)", "r²SCAN+rVV10": -1.16, "rev-vdW-DF2": -0.9, "optB88-vdW": -1.1}], "agreement": {"margin": 0.1, "all methods": {"on_each_member's_sign": {"agree": 2, "disagree": 0}, "on_each_pair's_order": {"agree": 1, "disagree": 0}}, "rev-vdW-DF2 against r²SCAN+rVV10": {"on_each_member's_sign": {"agree": 2, "disagree": 0}, "on_each_pair's_order": {"agree": 1, "disagree": 0}, "mean_difference": 0.295, "mean_absolute_difference_as_percent_of_the_mean_size": 21.2, "mean_absolute_difference_in_changes_between_members_as_percent_of_their_mean_size": 15.2}, "optB88-vdW against r²SCAN+rVV10": {"on_each_member's_sign": {"agree": 2, "disagree": 0}, "on_each_pair's_order": {"agree": 1, "disagree": 0}, "mean_difference": 0.14, "mean_absolute_difference_as_percent_of_the_mean_size": 10.1, "mean_absolute_difference_in_changes_between_members_as_percent_of_their_mean_size": 34.8}}}, {"quantity": "the energy of the fastest reaction's top on the layer with one molecule missing, from the reactants, in eV"}]}